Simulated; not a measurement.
{"what": "One Ar atom of 25 eV hits hydroxylated monoclinic HfO₂(001), with 7.6 bridging OH per nm², after adding 7.6 HF per nm², along the normal, as an ion from a plasma would", "aimed_at": "point 1 of an evenly scattered sequence", "series": "Other records change one of the energy, the projectile, the angle, the aim and the surface.", "method": "Born–Oppenheimer dynamics on r²SCAN forces from plane-wave PAW DFT in VASP, at a cutoff of 400 eV, with the PAW files H_GW, O_GW_new, Hf_sv_GW, F_GW_new and Ar_GW, the Γ point, Gaussian smearing of 0.08 eV and no dipole correction. Our script moved the atoms by velocity Verlet, with a varying time step. The slab was relaxed in r²SCAN, to forces of 0.03 eV/Å, and starts at rest, with no thermal or zero-point motion. The Ar arrives as a neutral atom with 25 eV far from the surface, and stands for an ion that has been neutralised on its way in. The atoms at the slab's back are on weak springs, with friction and a mass of at least 16 daltons, so that they take up the shock as a deep solid would. Atoms over 4.1 Å to the side of the first contact have a weaker friction, which takes up what would have spread sideways, unless the projectile has touched them or they're off their sites. Spin-polarised states are tried as atoms come loose. They're also tried every 70 steps while a bond is broken. From 114 fs on, up to 32 more trials come every four steps while a recoil of B, C, N, O, S, Se, Mo or W that has been torn from its bonds has no moment, or has come back with a high spin (when a lower one is tried), and up to 20 of them every ten steps while a bond is broken and there's no spin. A torn recoil counts as loose. If a trial's state is lower, and the atom or group that gains the moment is loose, that gets the difference back as motion, having been pulled back by too high a state. Otherwise the difference is lost. Whatever comes clear of the slab is taken out of the cell, and its energy is corrected for the rest of its way by calculating it and the slab apart. The run ends 60 fs after the last atom had 1 eV or was on its way out, or at a limit of time or steps. It goes on for up to 510 fs after the hardest collision while a halogen, or a projectile heavier than He, is driven in and most of the energy is potential, since it may then rebound. If a bond has changed, an atom other than H is over 2 Å from its place, or the slab has gained or lost an atom, it's then relaxed with its back held, which is a sudden quench.", "surface": "The slab was cut from the bulk crystal, with 4 trilayers, of which the lowest is held. Water was split on it, at places that were sought with the learned potential PET-MAD and ranked in r²SCAN+rVV10. Its back has the same ending, which is held too. The modified layer is the lowest of 19,256 structures that a search on learned potentials tried, of which r²SCAN+rVV10 in our DFT code relaxed and ranked the best. It needn't be the form that a plasma leaves. The cell is Hf₃₂O₇₂F₈H₂₄, over 106 Å², and 11.8 Å thick. Here only 32 atoms count as its back, and the rest are free. Before the impact, as judged by distance, 8 of the cell's 8 F atoms are already bonded to the host.", "known_errors": "This is one trajectory, and no yield or mean. The first collision changes smoothly with the aim and the energy, but what leaves and what damage stays can change wholly with a shift of a few tenths of an Å, as a real surface's vibrations would bring. The surface is undamaged, where one under a plasma is soon disordered. The electrons stay in their ground state, so an ion's neutralisation energy and any heating of the electrons are left out. Along the part of its path that lies no more than 1 Å outside the slab, Lindhard and Scharff's formula puts the projectile's loss to them at 1.6 eV (6% of its energy), which is only a rough guide for so slow an atom, and ignores the slab's gap, which should lessen it. The usual cells' sizes and frictions were tested with the learned potential NEP89 and a ZBL repulsion, on 780 impacts of Ar at 25 to 75 eV on 13 surfaces, against cells of about 800 to 1,500 atoms, which for the amorphous ones were wider but no deeper. The projectile's fate was the same in 97%, and the energy that it kept differed by a mean 0.4% of the impact's. Where either cell lost an atom off its top, both lost as many in about 70%. The counts of broken bonds differed by 28% of their mean. This sort of impact hasn't been checked against measurements.", "doubts": ["Some of these results are doubtful; see the notes after them."], "depths": "Depths count down from the host's top, which is the highest atom of its own elements in the slab at rest, outside any loose molecule, and are negative above that. Bonds are judged by distance.", "first_atoms_near_the_line_of_flight_in_r²SCAN": [{"atom": "H", "depth_Å": -0.13, "off_the_line_by_Å": 1.8, "bonded_to": "1 O", "its_shortest_bond_Å": 0.97, "Bader_charge_e": 0.68}, {"atom": "F", "depth_Å": 0.93, "off_the_line_by_Å": 0.96, "bonded_to": "2 Hf", "its_shortest_bond_Å": 2.03, "Bader_charge_e": -0.74}, {"atom": "O", "depth_Å": 0.77, "off_the_line_by_Å": 1.72, "bonded_to": "2 Hf and 1 H", "its_shortest_bond_Å": 0.97, "Bader_charge_e": -1.35}, {"atom": "Hf", "depth_Å": 2.18, "off_the_line_by_Å": 1.49, "bonded_to": "7 O and 1 F", "its_shortest_bond_Å": 2.03, "Bader_charge_e": 2.71}], "the_trajectory_in_r²SCAN": {"fs": 330, "steps": 400, "the_projectile's_greatest_depth_Å": 1.19, "its_closest_approaches_Å": {"F": 1.68, "H": 1.97, "Hf": 2.21, "O": 2.01}, "what_came_clear": [{"what": "H₂O", "through": "the top", "clear_after_fs": 251, "from_depths_Å": [0.0, -0.2, 0.1], "kinetic_energy_far_away_eV": 0.57, "degrees_from_the_normal": 41, "cost_of_the_rest_of_its_way_when_taken_out_eV": 0.06, "kinetic_energy_of_spinning_and_vibrating_then_eV": 0.02}, {"what": "Ar", "through": "the top", "clear_after_fs": 273, "kinetic_energy_far_away_eV": 1.24, "degrees_from_the_normal": 1, "turned_by_degrees": 179, "cost_of_the_rest_of_its_way_when_taken_out_eV": 0.03}], "greatest_kinetic_energy_of_one_of_the_slab's_atoms_eV": {"O": {"in_the_trajectory": 1.7, "from_a_head-on_collision_of_two_free_atoms": 20.42}, "Hf": {"in_the_trajectory": 1.05, "from_a_head-on_collision_of_two_free_atoms": 14.94}, "H": {"in_the_trajectory": 0.85, "from_a_head-on_collision_of_two_free_atoms": 2.4}, "F": {"in_the_trajectory": 9.0, "from_a_head-on_collision_of_two_free_atoms": 21.84}}, "where_the_energy_is_at_the_end_eV": {"the_motion_of_all_that_left": 1.83, "the_motion_of_all_that_stayed": 7.62, "potential_energy": 10.59, "taken_up_by_friction": 6.19, "lost_by_the_total's_error": -1.25}, "some_steps": {"columns": ["fs", "the projectile's depth, Å", "its kinetic energy, eV", "its nearest atom, Å", "the slab's kinetic energy, eV", "the potential energy, eV"], "rows": [[1.2, -2.49, 25.05, "H 2.97", 0.0, -0.05], [7.1, -1.84, 24.94, "H 2.48", 0.0, 0.06], [13.0, -1.19, 23.98, "H 2.10", 0.01, 0.99], [19.0, -0.57, 19.26, "F 1.83", 0.44, 5.28], [22.8, -0.24, 13.45, "F 1.68", 2.44, 9.13], [27.1, 0.06, 8.21, "F 1.76", 7.43, 9.36], [39.6, 0.66, 4.01, "O 2.21", 7.81, 13.22], [59.1, 1.15, 0.83, "O 2.11", 8.47, 15.68], [130.5, 0.46, 0.64, "F 2.59", 8.99, 14.12], [189.2, -0.75, 1.05, "H 2.70", 8.73, 12.71], [214.9, -1.35, 1.24, "H 2.21", 8.31, 12.29], [263.4, -2.56, 1.27, "H 2.85", 7.62, 11.47], [303.8, null, null, null, 7.96, 10.61]]}}, "the_hardest_collision": {"about": "The step with the greatest force on the projectile, before anything had left. Its potential energy counts from the slab at rest and the projectile far away, and is a single point in each method on r²SCAN's structures.", "fs": 22.8, "depth_Å": -0.24, "nearest_atom": "F", "distance_Å": 1.68, "r²SCAN_force_eV_per_Å": 22.0, "the_projectile's_kinetic_energy_eV": 13.45, "potential_energy_eV": {"r²SCAN": 9.12, "r²SCAN+rVV10": 8.91, "PBEsol": 8.53, "RPBE": 9.89}, "the_methods'_spread": "1.36 eV, which is 5% of the impact's energy"}, "afterwards": {"about": "The slab was relaxed in r²SCAN to forces of 0.04 eV/Å, which can leave a few tenths of an eV of strain. The lasting energy is that of this slab, and of each atom or group that was taken out, relaxed and at rest, over the untouched slab's and the free projectile's. The other methods' are single points on r²SCAN's structures.", "lasting_energy_eV (negative is downhill)": {"r²SCAN": 3.67, "r²SCAN+rVV10": 4.35, "PBEsol": 3.57, "RPBE": 0.46}, "methods_on_its_sign": "they agree", "starting_places_with_no_like_atom_within_1_Å": "1 Hf, 5 O, 3 F and 9 H", "the_furthest_moves_of_over_1_Å": ["O from 0.13 1.72 -0.77 to -3.13 5.48 2.71", "H from -0.25 1.78 0.13 to -2.93 5.05 3.56", "H from -1.77 3.17 -1.32 to -3.30 4.73 2.09", "H from 2.33 -3.32 0.10 to 2.73 -6.38 2.22", "F from -2.23 -2.56 -2.18 to -2.45 -5.20 -0.19", "F from -0.54 -0.79 -0.93 to -2.74 -2.98 -1.61", "H from -3.20 1.18 -0.15 to -0.41 -0.20 0.20", "O from 2.80 -4.17 -0.09 to 2.77 -6.47 1.25", "H from -2.91 -4.93 0.06 to -2.09 -3.58 2.05", "H from 2.18 -4.93 0.06 to 2.13 -7.17 1.02"]}, "starting_structure": {"about": "36 atoms at and beneath the first contact, relaxed in r²SCAN. All places are in Cartesian Å, with x and y from the aim, and z from the host's top. The line of flight crosses x = y = 0 at z = 2.17.", "cell": [[10.179, 0.0, 0.0], [0.0, 10.368, 0.0], [0.0, 0.0, 25.8]], "r²SCAN_gap_on_these_k-points_eV": 4.79, "atoms": ["H -2.52 -0.16 0.22", "H 2.57 -0.16 0.22", "H -0.25 1.78 0.13", "H 2.33 -3.32 0.10", "H -0.25 -3.31 0.06", "F 1.56 3.89 0.04", "F 1.76 -1.66 0.01", "F -3.33 -1.66 0.01", "O -2.30 0.79 0.00", "O 2.79 0.79 0.00", "H 1.89 1.18 -0.15", "H -3.20 1.18 -0.15", "O 0.13 1.72 -0.77", "O 0.07 -3.44 -0.85", "F -0.54 -0.79 -0.93", "O -0.74 4.35 -0.93", "H -1.77 3.17 -1.32", "Hf 0.92 3.41 -1.86", "Hf 0.94 -1.81 -1.88", "O -2.27 2.57 -1.95", "O 2.82 2.57 -1.95", "Hf -1.28 0.75 -2.18", "Hf 3.81 0.75 -2.18", "F -2.23 -2.56 -2.18", "F 2.86 -2.56 -2.18", "O 2.01 -0.16 -2.43", "O -3.08 -0.16 -2.43", "O 0.30 1.93 -3.23", "O 0.31 -3.24 -3.27", "O -0.25 -0.76 -3.41", "O -1.95 1.29 -4.20", "O 3.14 1.29 -4.20", "Hf 1.34 0.38 -4.41", "Hf -0.89 2.92 -4.82", "Hf -0.88 -2.25 -4.85", "O 2.44 -1.24 -5.06"]}, "notes_on_the_results": {"doubts": ["The total energy rose by up to 1.25 eV (5% of the impact's energy).", "The run reached its limit of steps at 330 fs, while an atom was still fast or loose or might rebound, so more might yet have happened."]}, "run_times": ["r²SCAN relaxation in VASP (136 atoms): 2,031 s on 32 vCPUs (Intel Xeon).", "single points of a free atom or molecule in VASP, in several spin states (r²SCAN), 2 runs (1 to 3 atoms): 32 to 83 s each on 16 vCPUs (AMD EPYC).", "a leg of a r²SCAN trajectory in VASP, 5 runs (137 atoms): 5,881 to 7,423 s each on 32 vCPUs (AMD EPYC, Intel Xeon).", "single points in VASP (r²SCAN, r²SCAN+rVV10, PBEsol, RPBE), 3 runs (133 to 137 atoms): 383 to 464 s each on 32 vCPUs (Intel Xeon).", "single points of a free atom or molecule in VASP, in several spin states (r²SCAN, r²SCAN+rVV10, PBEsol, RPBE), 2 runs (1 to 3 atoms): 54 to 105 s each on 16 vCPUs (AMD EPYC, Intel Xeon).", "r²SCAN relaxation in VASP, after an impact, 2 runs (133 atoms): 2,690 to 4,074 s each on 32 vCPUs (Intel Xeon).", "r²SCAN relaxation in VASP, after an impact (3 atoms): 73 s on 4 vCPUs (AMD EPYC).", "r²SCAN single point in VASP, with Bader's charges by critic2 (136 atoms): 274 s on 32 vCPUs (AMD EPYC)."]}